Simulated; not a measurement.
{"formula": "Hf10Ga6C", "space_group": "P-31m", "property": "orbital make-up of the electronic states", "method": {"name": "r²SCAN, with Löwdin's projections of the states", "program": "our DFT code", "known_error": "In our tests on 61 crystals, our DFT code and VASP agreed within 0.05 eV on a centre and 1 point on a share nine times in ten, but another choice of orbitals often changes a share by 10 to 60% of itself, and typically moves a centre by 0.1 eV, or by 0.3 for an early metal's d and 0.7 for a metal's p."}, "notes": ["Our DFT code projects the states on free atoms' orbitals, made orthogonal by Löwdin's method, and our own script averages over energy, so counts and shares are approximate.", "A shell's centre is the mean energy of the middle 80% of its filled states, over all its element's atoms, and its marks are the means around their 10% and 90% points. Its count includes its share of the bonds, so a formally empty shell has one too.", "Energies are from the Fermi level, and states are counted down to −17 eV. A shell may have gaps between its marks, so its centre is a mean and needn't be a level. Weight in a distant band can pull a mark far out, and the centre too.", "Densities of states are of both spins, and are converged to about 5%, except beside narrow peaks and in dips. Those at the Fermi level are averaged over about 0.1 eV, so beside a steep edge they take in its tail.", "The rest of the states lies in shells that aren't named, such as most elements' outer s, or in no orbital, as between the atoms. Most metals' empty p shells aren't projected on, so their neighbours' counts and shares take in part of that weight.", "These states are calculated without spin–orbit coupling, which would split Hf 5d."], "values": {"filled_shells": {"Hf 5d": {"electrons_per_atom": 3.0, "centre_eV": -2.02, "lower_mark_eV": -5.9, "upper_mark_eV": -0.4}, "Ga 4s": {"electrons_per_atom": 1.1, "centre_eV": -6.65, "lower_mark_eV": -8.3, "upper_mark_eV": -3.2}, "Ga 4p": {"electrons_per_atom": 2.5, "centre_eV": -2.27, "lower_mark_eV": -5.5, "upper_mark_eV": -0.7}, "C 2p": {"electrons_per_atom": 3.3, "centre_eV": -3.41, "lower_mark_eV": -4.9, "upper_mark_eV": -1.8}}, "states_at_the_fermi_level_per_eV_per_atom": 0.63, "mean_states_per_eV_per_atom_in_ranges_from_the_fermi_level": {"−1.5 to 0 eV": 0.83, "−0.3 to 0 eV": 0.54, "0 to 0.3 eV": 0.72, "0 to 1.5 eV": 0.51}, "shares_at_the_fermi_level_percent": {"Hf 5d": 85, "Ga 4p": 9, "C 2p": 1, "the rest": 4}, "states_at_the_fermi_level_per_eV_per_atom_of_its_element": {"Hf 5d": 0.91, "Ga 4s": 0.008, "Ga 4p": 0.16, "C 2p": 0.13}}, "structure": {"cell": {"a": 7.965, "c": 5.689}, "sites": [["Hf", "2c", "1/3", "2/3", 0], ["Hf", "2d", "1/3", "2/3", 0.5], ["Hf", "6k", 0.2344, 0, 0.2391], ["Ga", "6k", 0.3974, 0, 0.7469], ["C", "1a", 0, 0, 0]], "relaxed_in": "r²SCAN", "starting_structure": "a guess, made by putting other elements into another crystal's structure, and relaxing or resizing it with learned potentials"}, "ground_state": {"method": "r²SCAN", "program": "our DFT code", "energy_above_hull_meV_per_atom": 0, "magnetic_order": "none"}, "notes_on_the_results": {"notes": ["Within 1.5 eV of the Fermi level the density of states, per eV and atom and averaged over about 0.1 eV, is highest (1.11) at −1.45 eV. It stays above half of that from −1.73 to −0.38 eV, which reaches beyond those 1.5 eV. Within 1.5 eV of the Fermi level it is lowest (0.29) at +1.35 eV."]}, "run_times": {"this_property": ["Our DFT code, r²SCAN single point with density of states (17 atoms, 150 k-points, 1,200-point k-mesh for the density of states): 67 s on 16 vCPUs (AMD EPYC)."]}}